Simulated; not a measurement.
{"formula": "CmO(OH)", "space_group": "P2_1/m", "property": "effective masses", "method": {"name": "r²SCAN without spin–orbit coupling or phonons, as the bare bands' conductivity masses, averaged over each edge's carriers at 300 K", "program": "The DFT code and BoltzTraP2 26.3.1"}, "notes": ["A carrier's mass is the harmonic mean over directions.", "The distance to the next band is the least at one k-point, among the states within 0.1 eV of the edge.", "The moments are held in their order, which a real crystal may have lost at 300 K. Another order, even of nearly the same energy, can halve or double a heavy mass.", "In reality an actinide's 5f bands are much changed by spin–orbit coupling and by correlation, which are left out, so the figures for any edge that is made of them are only a rough guide.", "Coordinates of k are in the reciprocal axes of the conventional cell.", "The remaining notes are on the crystal's structure and ground state.", "Nearly all the compounds of Cm from which the hull is built are copies of like elements' compounds, so a missing competing phase is likelier than usual.", "The gap in r²SCAN is typically 20 to 30% too narrow, by our tests.", "With spin–orbit coupling a gap in r²SCAN is usually too narrow, so it needn't be nearer the real one than the gap without.", "r²SCAN can choose the wrong magnetic order, or give one to a crystal that really has none."], "caution": "Some of these results are doubtful; see the notes after them.", "structure": {"cell": {"a": 4.39, "b": 3.795, "c": 6.23, "beta": 108.64}, "sites": [["Cm", "2e", 0.1642, 0.25, 0.3082], ["O", "2e", 0.7378, 0.25, 0.4576], ["O", "2e", 0.7427, 0.25, 0.9389], ["H", "2e", 0.5193, 0.25, 0.9289]], "relaxed_in": "r²SCAN", "starting_structure": "a guess, made by putting other elements into another crystal's structure, with its cell estimated from like compounds, by learned potentials and a fit to DFT's volumes"}, "values": {"electron_mass_mₑ": 0.46, "electron_masses_by_direction_mₑ": {"along b": 0.39, "at 15° from [10−1]": 0.49, "at 6° from [101]": 0.53}, "electron_density_of_states_mass_mₑ": 0.45, "effective_density_of_conduction_states_at_300_K_per_cm3": 7.7e+18, "conduction_bottom_at": "Γ", "distance_to_the_next_conduction_band_of_its_spin_eV": 0.95, "hole_mass_mₑ": 7.8, "hole_masses_by_direction_mₑ": {"along a": 3.4, "along b": 22, "normal to the ab plane": 23}, "hole_density_of_states_mass_mₑ": 26, "effective_density_of_valence_states_at_300_K_per_cm3": 3.4e+21, "valence_top_at": "near k = (0.38, 0.27, 0.16)", "distance_to_the_next_valence_band_of_its_spin_eV": 0.09}, "ground_state": {"method": "r²SCAN", "program": "dft", "energy_above_hull_meV_per_atom": 0, "magnetic_order": "antiferromagnetic"}, "notes_on_the_results": {"notes": ["HSE06 puts the valence top near k = (0.37, 0.46, −0.3), so the holes' masses may differ from these."], "on_the_method": {"known_error": "We have no test on magnets or on bands as narrow as its holes', whose masses depend strongly on the functional, and whose real carriers often hop as small polarons."}}, "run_times": {"this_property": ["r²SCAN single point with band energies, 5 runs (8 atoms, 350 k-points, spin-polarised): from 13 s (bands at 162 k-points) to 58 s (bands at 305 k-points) on 16 vCPUs, summing to 2.3 min.", "r²SCAN single point with band energies (8 atoms, 350 k-points, bands at 1 k-point, spin-polarised): 92 s on 4 vCPUs (Intel Xeon).", "BoltzTraP2, band interpolation and Boltzmann transport (8 atoms, 10 bands, 691 irreducible k-points): 13 s on 4 vCPUs (AMD EPYC).", "Together these used 44 vCPU-minutes."]}}